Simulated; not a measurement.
{"series": "Wet etching by HF with H₃PO₄, with 3 further water molecules: Si–OSi(OH)₃, with OH or CH₃ on the centre", "what_changes": "the number of CH₃ groups on the centre", "about": "These values are gathered from the members' own records, and the series may have further members that aren't given here. A pair of members is compared in the methods that have both. The methods disagree on it if two put it in opposite orders, each by more than any stated margin, and it's otherwise too close to tell if one is within that margin. Signs are counted likewise. A percentage is null where the mean size is within the margin. Agreement between methods doesn't show that they're right.", "quantities": [{"quantity": "the free-energy barrier at 25 °C, in kJ/mol, as the largest rise from the separate reactants, their complex or an intermediate", "methods_and_checks": ["Each cluster is a free molecule, whose name gives the bond that breaks after a dash, or as atoms 1 and 2 of its SMILES, and one step's rate isn't a film's etch rate. The functionals' values are def2-TZVPD single points by PySCF 2.15.1, in SMD water unless another continuum is named, on B3LYP-D4's structures, which a learned potential proposed, and with B3LYP-D4's vibrations. Any CCSD(T) is Psi4 1.11's DLPNO, with MP2's correction to the basis limit and ωB97M-V's solvation. The separate reactants are the cluster alone, and the etchant with its waters, each at 1 mol/L but for water, which is pure. Every method's barrier is along the path whose top is the lowest found by ωB97M-V, though it may start from a minimum beside that path, and every method's highest free energy is on that same path, which needn't be the lowest by the other methods. These calculations missed their check against measurements. ωB97M-V's barriers are 13 kJ/mol (17%) off on average for molecules in water, and order 49 of 53 clearly different pairs rightly, but its differences are about as far off as the measured ones are large. Against films' etch rates it's 27 kJ/mol (30%) off for Si, Ge and their compounds, and 44 (54%) too low for metals' oxides. It orders only 24 of 35 clear pairs of films rightly, and wrongly makes nitride faster than silica in dilute HF, and Ge slower than Si in H₂O₂.", "The etchant's parts start together, and the cost of bringing them together from a dilute bath is left out."], "members": [{"member": "Si(OH)₃–OSi(OH)₃", "note": "Associative. Its zero leaves out the coming together of HF and H₃PO₄ from a dilute bath, whose free energy is +3 kJ/mol by ωB97M-V at 1 mol/L, from three waters round each.", "ωB97M-V": 59.7, "PBE0-D3(BJ)": 54.4, "r²SCAN-D4": 47.2, "LC-ωPBE-D3(BJ)": 61.7, "ωB97M-V in C-PCM": 64.8}, {"member": "Si(CH₃)(OH)₂–OSi(OH)₃", "note": "Associative. Its zero leaves out the coming together of HF and H₃PO₄ from a dilute bath, whose free energy is +3 kJ/mol by ωB97M-V at 1 mol/L, from three waters round each.", "ωB97M-V": 66.2, "PBE0-D3(BJ)": 59.3, "r²SCAN-D4": 53.0, "LC-ωPBE-D3(BJ)": 67.5, "ωB97M-V in C-PCM": 72.6}, {"member": "Si(CH₃)₂(OH)–OSi(OH)₃", "note": "Associative. Its zero leaves out the coming together of HF and H₃PO₄ from a dilute bath, whose free energy is +3 kJ/mol by ωB97M-V at 1 mol/L, from three waters round each.", "ωB97M-V": 82.6, "PBE0-D3(BJ)": 78.7, "r²SCAN-D4": 71.3, "LC-ωPBE-D3(BJ)": 81.0, "ωB97M-V in C-PCM": 92.9}, {"member": "Si(CH₃)₃–OSi(OH)₃", "note": "Direct. Its zero leaves out the coming together of HF and H₃PO₄ from a dilute bath, whose free energy is +3 kJ/mol by ωB97M-V at 1 mol/L, from three waters round each.", "ωB97M-V": 91.4, "PBE0-D3(BJ)": 94.7, "r²SCAN-D4": 88.0, "LC-ωPBE-D3(BJ)": 92.7, "ωB97M-V in C-PCM": 102.6}], "agreement": {"margin": 4.0, "all methods": {"on_each_member's_sign": {"agree": 4, "disagree": 0}, "on_each_pair's_order": {"agree": 6, "disagree": 0}}, "PBE0-D3(BJ) against ωB97M-V": {"on_each_member's_sign": {"agree": 4, "disagree": 0}, "on_each_pair's_order": {"agree": 6, "disagree": 0}, "mean_difference": -3.2, "mean_absolute_difference_as_percent_of_the_mean_size": 6.5, "mean_absolute_difference_in_changes_between_members_as_percent_of_their_mean_size": 28.7}, "r²SCAN-D4 against ωB97M-V": {"on_each_member's_sign": {"agree": 4, "disagree": 0}, "on_each_pair's_order": {"agree": 6, "disagree": 0}, "mean_difference": -10.1, "mean_absolute_difference_as_percent_of_the_mean_size": 13.5, "mean_absolute_difference_in_changes_between_members_as_percent_of_their_mean_size": 27.4}, "LC-ωPBE-D3(BJ) against ωB97M-V": {"on_each_member's_sign": {"agree": 4, "disagree": 0}, "on_each_pair's_order": {"agree": 6, "disagree": 0}, "mean_difference": 0.75, "mean_absolute_difference_as_percent_of_the_mean_size": 2.1, "mean_absolute_difference_in_changes_between_members_as_percent_of_their_mean_size": 9.7}, "ωB97M-V in C-PCM against ωB97M-V": {"on_each_member's_sign": {"agree": 4, "disagree": 0}, "on_each_pair's_order": {"agree": 6, "disagree": 0}, "mean_difference": 8.25, "mean_absolute_difference_as_percent_of_the_mean_size": 11.0, "mean_absolute_difference_in_changes_between_members_as_percent_of_their_mean_size": 19.9}}}, {"quantity": "the path's highest free energy above the separate reactants at 25 °C, in kJ/mol", "methods_and_checks": ["Each cluster is a free molecule, whose name gives the bond that breaks after a dash, or as atoms 1 and 2 of its SMILES, and one step's rate isn't a film's etch rate. The functionals' values are def2-TZVPD single points by PySCF 2.15.1, in SMD water unless another continuum is named, on B3LYP-D4's structures, which a learned potential proposed, and with B3LYP-D4's vibrations. Any CCSD(T) is Psi4 1.11's DLPNO, with MP2's correction to the basis limit and ωB97M-V's solvation. The separate reactants are the cluster alone, and the etchant with its waters, each at 1 mol/L but for water, which is pure. Every method's barrier is along the path whose top is the lowest found by ωB97M-V, though it may start from a minimum beside that path, and every method's highest free energy is on that same path, which needn't be the lowest by the other methods. These calculations missed their check against measurements. ωB97M-V's barriers are 13 kJ/mol (17%) off on average for molecules in water, and order 49 of 53 clearly different pairs rightly, but its differences are about as far off as the measured ones are large. Against films' etch rates it's 27 kJ/mol (30%) off for Si, Ge and their compounds, and 44 (54%) too low for metals' oxides. It orders only 24 of 35 clear pairs of films rightly, and wrongly makes nitride faster than silica in dilute HF, and Ge slower than Si in H₂O₂.", "The etchant's parts start together, and the cost of bringing them together from a dilute bath is left out."], "members": [{"member": "Si(OH)₃–OSi(OH)₃", "ωB97M-V": 59.7, "PBE0-D3(BJ)": 54.4, "r²SCAN-D4": 47.2, "LC-ωPBE-D3(BJ)": 61.7, "ωB97M-V in C-PCM": 64.8}, {"member": "Si(CH₃)(OH)₂–OSi(OH)₃", "ωB97M-V": 66.2, "PBE0-D3(BJ)": 59.3, "r²SCAN-D4": 53.0, "LC-ωPBE-D3(BJ)": 67.5, "ωB97M-V in C-PCM": 72.6}, {"member": "Si(CH₃)₂(OH)–OSi(OH)₃", "ωB97M-V": 82.6, "PBE0-D3(BJ)": 78.7, "r²SCAN-D4": 71.3, "LC-ωPBE-D3(BJ)": 81.0, "ωB97M-V in C-PCM": 92.9}, {"member": "Si(CH₃)₃–OSi(OH)₃", "ωB97M-V": 91.4, "PBE0-D3(BJ)": 94.7, "r²SCAN-D4": 88.0, "LC-ωPBE-D3(BJ)": 92.7, "ωB97M-V in C-PCM": 102.6}], "agreement": {"margin": 4.0, "all methods": {"on_each_member's_sign": {"agree": 4, "disagree": 0}, "on_each_pair's_order": {"agree": 6, "disagree": 0}}, "PBE0-D3(BJ) against ωB97M-V": {"on_each_member's_sign": {"agree": 4, "disagree": 0}, "on_each_pair's_order": {"agree": 6, "disagree": 0}, "mean_difference": -3.2, "mean_absolute_difference_as_percent_of_the_mean_size": 6.5, "mean_absolute_difference_in_changes_between_members_as_percent_of_their_mean_size": 28.7}, "r²SCAN-D4 against ωB97M-V": {"on_each_member's_sign": {"agree": 4, "disagree": 0}, "on_each_pair's_order": {"agree": 6, "disagree": 0}, "mean_difference": -10.1, "mean_absolute_difference_as_percent_of_the_mean_size": 13.5, "mean_absolute_difference_in_changes_between_members_as_percent_of_their_mean_size": 27.4}, "LC-ωPBE-D3(BJ) against ωB97M-V": {"on_each_member's_sign": {"agree": 4, "disagree": 0}, "on_each_pair's_order": {"agree": 6, "disagree": 0}, "mean_difference": 0.75, "mean_absolute_difference_as_percent_of_the_mean_size": 2.1, "mean_absolute_difference_in_changes_between_members_as_percent_of_their_mean_size": 9.7}, "ωB97M-V in C-PCM against ωB97M-V": {"on_each_member's_sign": {"agree": 4, "disagree": 0}, "on_each_pair's_order": {"agree": 6, "disagree": 0}, "mean_difference": 8.25, "mean_absolute_difference_as_percent_of_the_mean_size": 11.0, "mean_absolute_difference_in_changes_between_members_as_percent_of_their_mean_size": 19.9}}}]}